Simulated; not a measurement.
{"material": "P6₃/mmc Hf(0001) on Pnma Sb₂S₃(100)", "family": "metals on semiconductors and insulators", "design": {"substrate": "Sb2S3", "film": "Hf", "fit": 1}, "method": "One abrupt interface between two stoichiometric slabs in vacuum, at 0 K, with the film strained to the substrate. Indices are on the axes of each space group's standard setting. Each crystal was relaxed beforehand in r²SCAN+rVV10 in VASP. The learned potential PET-MAD ranked its faces and endings, and with D3 chose the arrangement, and but for magnetic metals and some other magnets set the film's thinning and inner displacements and each slab's far face, which DFT holds as they are. r²SCAN+rVV10 in our DFT code (PAW, 480 eV, dipole correction) relaxed up to 6 Å on each side of the interface, and the same atoms of each slab alone, for up to three pairs of endings. The values are those of the pair with the highest work of separation less the cost of its two cuts, which is the potential's less what the bare slabs gain in DFT. Band edges are those of the unstrained bulk crystals in HSE06, plus any spin–orbit shift from r²SCAN in VASP, lined up by the atoms' potentials in each slab's middle, and followed to the interface along any field there.", "check_against_measurements": {"summary": "The barriers were compared with published measurements on 249 pairs, whatever face was measured and with a pair's two barriers related by its measured gap, and were 0.45 eV off for electrons and 0.53 for holes (root mean square), with the largest misses on wide gaps. Their differences between two substrates under one metal beat predicting none, though for electrons only narrowly without the gaps of over 5 eV, but those between two metals on one substrate didn't: they were 0.44 eV off against 0.38, though 70% of those measured at 0.2 eV or more had the right sign. The works were compared with those of 62 pairs, mostly from liquid drops on ceramics or glass and then raised by 28% (the median by which the solid metals' calculated surface energies exceed their liquids' measured surface tensions), and were 0.76 J/m² too high on average, most of all on nitrides, SiC and diamond, and their differences were worse than predicting none (1.04 against 0.54 J/m²). The dipole is unchecked. Where two metals' barriers were calculated to differ by 0.65 eV or more, the measured difference was typically a third of that, so a ranking of metals is the calculation's, and may not hold in real contacts. The 25 electron barriers that were calculated at 0.6 eV or less, with 1.5 eV or more for holes, were 0.5 eV too low on average. About a fifth of the library was added after this comparison: most of its magnets, ordered alloys and semimetals, every crystal of over 24 atoms, and those with Pr, Nd or a noble gas. Eleven electron barriers with those metals, seven of them Cr's, were then 0.77 eV off, or 0.43 without Cr on BN, which was 2.2 eV too low. Three more were stopped unfinished.", "properties": {"electron barrier": {"bar": "missed, with an error in a change of substrate of 0.63 eV, against a bar of 0.40 and 1.31 for predicting no change", "least_change_taken_as_resolved": "0.65 eV"}, "hole barrier": {"bar": "missed, with an error in a change of substrate of 0.80 eV, against a bar of 0.40 and 1.71 for predicting no change", "least_change_taken_as_resolved": "0.8 eV"}}, "failed": {"a barrier's change between two metals on one substrate": "an error of 0.44 eV, against a bar of 0.40 and 0.38 for predicting no change", "work of separation": "an error in a change of 1.04 J/m², against a bar of 0.45 and 0.54 for predicting no change"}}, "known_limit": "Against measurements of liquid metals on crystals with a gap, this method's works of separation did worse than predicting no change. They are those of ideal, clean faces, and can be many times the measured ones, above all on diamond, SiC and nitrides.", "warnings": ["Nothing tests how far the two crystals would react in time, or whether this interface could be grown. Other faces, endings or oxygen contents can give very different values."], "caution": "Some of these results are doubtful; see the notes after them.", "substrate": {"formula": "Sb2S3", "space_group": "Pnma", "lattice_lengths_A": [11.443, 3.839, 11.22], "face": "(100)", "cells_in_the_ending": 1, "outer_planes_before_relaxing": "S, SbS at 0.8 Å, SbS at 1.9 Å, SbS at 2.8 Å", "on_the_relaxed_bare_face": "each element's outermost atom lies at a depth of 0.0 Å for S and 0.7 Å for Sb", "hse06_gap_eV": 1.78, "r2scan_rvv10_gap_without_spin_orbit_coupling_eV": 1.47, "spin_orbit_coupling_included": true, "bare_ionisation_energy_eV": 5.79, "bare_electron_affinity_eV": 4.0}, "film": {"formula": "Hf", "space_group": "P6_3/mmc", "lattice_lengths_A": [3.183, 3.183, 5.022], "face": "(0001)", "cells_in_the_ending": 1, "outer_planes_before_relaxing": "Hf, Hf at 2.5 Å", "note": "The lattice lengths are the unstrained crystal's, and the bare levels the strained film's.", "bare_work_function_eV": 4.65}, "fit": "15 cells of Hf(0001) on 3 of Sb₂S₃(100), with [25-70] along [001], in 129.2 Å² and 195 atoms; the film is strained by +1.4% and −3.2% in the plane and +0.1% along its normal", "values": {"electron_barrier_eV": 0.59, "hole_barrier_eV": 1.2, "work_of_separation_J_per_m2": 3.19, "shortest_distance_across_A": 2.46, "interface_dipole_eV": 0.06}, "standard_errors": {}, "definitions": {"electron_barrier_eV": "The substrate's conduction edge less the Fermi level.", "hole_barrier_eV": "The Fermi level less the substrate's valence edge.", "work_of_separation_J_per_m2": "The energy to part the interface into two relaxed slabs, with the film still strained.", "shortest_distance_across_A": "The shortest distance between an atom of the substrate and one of the film.", "interface_dipole_eV": "How far joining raises the film's levels against the substrate's, from where a common vacuum level puts them."}, "search": ["the learned potential PET-MAD, with D3's dispersion, relaxed 32 placings, and has a work of separation of 3.10 J/m² for this one", "Sb₂S₃ ends, before relaxing and in one cell of its face, in S, SbS at 0.8 Å, SbS at 1.9 Å, SbS at 2.8 Å", "Hf ends, before relaxing and in one cell of its face, in Hf, Hf at 2.5 Å"], "other_endings": [], "bonding": "shortest distance across 2.46 Å (Hf–S, the film's atom first); contacts within 1.17 times their covalent radii and 0.7 Å of both atoms' shortest: Hf–S 17.8 per nm² at 2.46–2.76 Å, Hf–Sb 7.7 per nm² at 2.79–3.11 Å", "structure": {"cell_A": [[0.0, 11.22, 0.0], [-11.517, 0.0, 0.0], [0.0, 0.0, 48.0]], "symbols": "S Sb S S Sb Sb S S Sb S S Sb S S Sb Sb S S Sb S S Sb S S Sb Sb S S Sb S S Sb S S Sb Sb S S Sb S S Sb S S Sb Sb S S Sb S S Sb S S Sb Sb S S Sb S S Sb S S Sb Sb S S Sb S S Sb S S Sb Sb S S Sb S S Sb S S Sb Sb S S Sb S S Sb S S Sb Sb S S Sb S S Sb S S Sb Sb S S Sb S S Sb S S Sb Sb S S Sb S Hf Hf Hf Hf Hf Hf Hf Hf Hf Hf Hf Hf Hf Hf Hf Hf Hf Hf Hf Hf Hf Hf Hf Hf Hf Hf Hf Hf Hf Hf Hf Hf Hf Hf Hf Hf Hf Hf Hf Hf Hf Hf Hf Hf Hf Hf Hf Hf Hf Hf Hf Hf Hf Hf Hf Hf Hf Hf Hf Hf Hf Hf Hf Hf Hf Hf Hf Hf Hf Hf Hf Hf Hf Hf Hf", "substrate_atoms": 120, "positions_from_the_learned_potential_A": [[-6.73, 2.08, 7.13], [-4.81, 0.43, 7.82], [-4.81, 4.95, 7.87], [-6.72, 9.77, 8.94], [-6.73, 3.83, 9.06], [-4.8, 7.6, 9.81], [-4.8, 1.31, 10.09], [-6.72, 6.25, 10.84], [-6.73, 10.8, 11.18], [-4.8, 9.02, 11.86], [-6.72, 3.47, 12.86], [-4.8, 5.22, 13.51], [-4.8, 0.68, 13.78], [-6.72, 6.98, 14.63], [-6.72, 1.95, 14.88], [-4.8, 9.27, 15.53], [-4.8, 4.24, 15.78], [-6.72, 10.54, 16.63], [-6.72, 6.0, 16.9], [-4.8, 7.75, 17.55], [-6.72, 2.14, 18.58], [-4.8, 0.39, 19.23], [-4.8, 4.93, 19.5], [-6.72, 9.85, 20.35], [-6.72, 3.66, 20.6], [-4.8, 7.56, 21.25], [-4.8, 1.37, 21.5], [-6.72, 6.29, 22.35], [-6.72, 10.83, 22.62], [-4.8, 9.08, 23.27], [-6.69, 3.3, 24.62], [-5.05, 5.01, 25.32], [-4.91, 0.47, 25.34], [-7.42, 8.73, 26.66], [-6.74, 1.7, 26.56], [-4.55, 9.57, 26.61], [-4.84, 3.8, 27.51], [-7.85, 0.22, 29.16], [-7.14, 6.94, 28.55], [-4.82, 10.52, 29.04], [-2.89, 2.08, 7.13], [-0.97, 0.43, 7.82], [-0.97, 4.95, 7.87], [-2.88, 9.77, 8.94], [-2.89, 3.83, 9.06], [-0.96, 7.6, 9.81], [-0.96, 1.31, 10.09], [-2.88, 6.25, 10.84], [-2.89, 10.8, 11.18], [-0.97, 9.02, 11.86], [-2.88, 3.47, 12.86], [-0.96, 5.22, 13.51], [-0.96, 0.68, 13.78], [-2.88, 6.98, 14.63], [-2.88, 1.95, 14.88], [-0.96, 9.27, 15.53], [-0.96, 4.24, 15.78], [-2.88, 10.54, 16.63], [-2.88, 6.0, 16.9], [-0.96, 7.75, 17.55], [-2.88, 2.14, 18.58], [-0.96, 0.39, 19.23], [-0.96, 4.93, 19.5], [-2.88, 9.85, 20.35], [-2.88, 3.66, 20.6], [-0.96, 7.56, 21.25], [-0.96, 1.37, 21.5], [-2.88, 6.29, 22.35], [-2.88, 10.83, 22.62], [-0.96, 9.08, 23.27], [-3.18, 3.72, 24.29], [-0.86, 5.47, 24.9], [-0.85, 1.02, 24.91], [-2.55, 7.01, 25.98], [-2.71, 2.22, 26.24], [-1.67, 9.25, 26.4], [-1.02, 3.97, 26.94], [-2.79, 2.01, 29.22], [-4.25, 6.94, 28.73], [-1.73, 9.66, 29.06], [-10.57, 2.08, 7.13], [-8.65, 0.43, 7.82], [-8.65, 4.95, 7.87], [-10.56, 9.77, 8.94], [-10.56, 3.83, 9.06], [-8.64, 7.6, 9.81], [-8.64, 1.31, 10.09], [-10.56, 6.25, 10.84], [-10.57, 10.8, 11.18], [-8.64, 9.02, 11.86], [-10.56, 3.47, 12.86], [-8.64, 5.22, 13.51], [-8.64, 0.68, 13.78], [-10.56, 6.98, 14.63], [-10.56, 1.95, 14.88], [-8.64, 9.27, 15.53], [-8.64, 4.24, 15.78], [-10.56, 10.54, 16.63], [-10.56, 6.0, 16.9], [-8.64, 7.75, 17.55], [-10.56, 2.14, 18.58], [-8.64, 0.39, 19.23], [-8.64, 4.93, 19.5], [-10.56, 9.85, 20.35], [-10.56, 3.66, 20.6], [-8.64, 7.56, 21.25], [-8.64, 1.37, 21.5], [-10.56, 6.29, 22.35], [-10.56, 10.83, 22.62], [-8.64, 9.08, 23.27], [-9.98, 3.81, 24.56], [-8.58, 5.18, 26.11], [-8.64, 0.54, 25.34], [-10.56, 6.7, 26.42], [-10.51, 2.02, 26.25], [-9.76, 9.17, 26.45], [-8.78, 3.61, 28.28], [-11.03, 0.98, 29.06], [-1.06, 5.89, 28.98], [-10.06, 8.85, 29.11], [-1.89, 3.3, 40.87], [-0.56, 2.04, 38.44], [-1.92, 3.28, 35.88], [-0.51, 2.04, 33.23], [-1.78, 3.48, 30.89], [-10.34, 2.56, 40.87], [-9.0, 1.29, 38.44], [-10.36, 2.54, 35.88], [-8.99, 1.26, 33.27], [-10.26, 2.62, 30.73], [-7.26, 1.81, 40.87], [-5.93, 0.54, 38.44], [-7.29, 1.79, 35.88], [-5.96, 0.5, 33.3], [-7.2, 1.88, 30.85], [-2.66, 6.3, 40.87], [-1.32, 5.03, 38.44], [-2.69, 6.28, 35.88], [-1.31, 5.02, 33.48], [-2.84, 6.15, 31.1], [-11.1, 5.55, 40.87], [-9.77, 4.28, 38.44], [-11.13, 5.53, 35.88], [-9.66, 4.21, 33.35], [-10.97, 5.5, 31.15], [-8.03, 4.8, 40.87], [-6.7, 3.54, 38.44], [-8.06, 4.78, 35.88], [-6.6, 3.62, 33.2], [-8.03, 4.72, 30.39], [-4.96, 4.05, 40.87], [-3.63, 2.79, 38.44], [-4.99, 4.03, 35.88], [-3.63, 2.82, 33.26], [-4.89, 4.05, 30.08], [-3.43, 9.29, 40.87], [-2.09, 8.02, 38.44], [-3.45, 9.27, 35.88], [-2.1, 8.04, 33.34], [-3.52, 9.16, 30.76], [-0.35, 8.54, 40.87], [-10.54, 7.28, 38.44], [-0.38, 8.52, 35.88], [-10.56, 7.34, 33.4], [-0.42, 8.38, 30.75], [-8.8, 7.79, 40.87], [-7.47, 6.53, 38.44], [-8.83, 7.77, 35.88], [-7.58, 6.5, 33.45], [-8.81, 7.65, 30.89], [-5.73, 7.04, 40.87], [-4.39, 5.78, 38.44], [-5.76, 7.02, 35.88], [-4.41, 5.75, 33.51], [-5.84, 6.84, 31.14], [-1.12, 0.31, 40.87], [-11.3, 10.27, 38.44], [-1.15, 0.29, 35.88], [-11.35, 10.27, 33.21], [-1.26, 0.34, 30.68], [-9.57, 10.78, 40.87], [-8.23, 9.52, 38.44], [-9.6, 10.76, 35.88], [-8.25, 9.5, 33.26], [-9.66, 10.76, 30.73], [-6.5, 10.04, 40.87], [-5.16, 8.77, 38.44], [-6.52, 10.02, 35.88], [-5.17, 8.77, 33.32], [-6.59, 9.91, 30.73], [-4.19, 1.06, 40.87], [-2.86, 11.02, 38.44], [-4.22, 1.04, 35.88], [-2.87, 11.03, 33.24], [-4.34, 1.04, 30.86]], "relaxed_positions_A": [[-6.73, 2.08, 7.13], [-4.81, 0.43, 7.82], [-4.81, 4.95, 7.87], [-6.72, 9.77, 8.94], [-6.73, 3.83, 9.06], [-4.8, 7.6, 9.81], [-4.8, 1.31, 10.09], [-6.72, 6.25, 10.84], [-6.73, 10.8, 11.18], [-4.8, 9.02, 11.86], [-6.72, 3.47, 12.86], [-4.8, 5.22, 13.51], [-4.8, 0.68, 13.78], [-6.72, 6.98, 14.63], [-6.72, 1.95, 14.88], [-4.8, 9.27, 15.53], [-4.8, 4.24, 15.78], [-6.72, 10.54, 16.63], [-6.72, 6.0, 16.9], [-4.8, 7.75, 17.55], [-6.72, 2.14, 18.58], [-4.8, 0.39, 19.23], [-4.8, 4.93, 19.5], [-6.72, 9.85, 20.35], [-6.72, 3.66, 20.6], [-4.8, 7.56, 21.25], [-4.8, 1.37, 21.5], [-6.72, 6.29, 22.35], [-6.72, 10.83, 22.62], [-4.8, 9.08, 23.27], [-6.52, 3.17, 24.21], [-4.45, 5.32, 25.18], [-4.7, 0.51, 25.32], [-7.38, 8.48, 26.72], [-6.69, 1.84, 26.27], [-4.52, 9.66, 26.75], [-4.81, 4.03, 27.36], [-7.82, 0.19, 29.15], [-7.12, 6.59, 28.69], [-4.75, 10.8, 29.11], [-2.89, 2.08, 7.13], [-0.97, 0.43, 7.82], [-0.97, 4.95, 7.87], [-2.88, 9.77, 8.94], [-2.89, 3.83, 9.06], [-0.96, 7.6, 9.81], [-0.96, 1.31, 10.09], [-2.88, 6.25, 10.84], [-2.89, 10.8, 11.18], [-0.97, 9.02, 11.86], [-2.88, 3.47, 12.86], [-0.96, 5.22, 13.51], [-0.96, 0.68, 13.78], [-2.88, 6.98, 14.63], [-2.88, 1.95, 14.88], [-0.96, 9.27, 15.53], [-0.96, 4.24, 15.78], [-2.88, 10.54, 16.63], [-2.88, 6.0, 16.9], [-0.96, 7.75, 17.55], [-2.88, 2.14, 18.58], [-0.96, 0.39, 19.23], [-0.96, 4.93, 19.5], [-2.88, 9.85, 20.35], [-2.88, 3.66, 20.6], [-0.96, 7.56, 21.25], [-0.96, 1.37, 21.5], [-2.88, 6.29, 22.35], [-2.88, 10.83, 22.62], [-0.96, 9.08, 23.27], [-2.98, 3.54, 24.26], [-0.72, 5.5, 24.96], [-1.01, 0.56, 25.5], [-2.6, 6.76, 26.02], [-2.79, 2.21, 26.39], [-1.56, 9.64, 26.57], [-0.82, 3.89, 26.93], [-2.79, 2.32, 29.36], [-4.22, 7.22, 28.78], [-1.66, 9.96, 29.17], [-10.57, 2.08, 7.13], [-8.65, 0.43, 7.82], [-8.65, 4.95, 7.87], [-10.56, 9.77, 8.94], [-10.56, 3.83, 9.06], [-8.64, 7.6, 9.81], [-8.64, 1.31, 10.09], [-10.56, 6.25, 10.84], [-10.57, 10.8, 11.18], [-8.64, 9.02, 11.86], [-10.56, 3.47, 12.86], [-8.64, 5.22, 13.51], [-8.64, 0.68, 13.78], [-10.56, 6.98, 14.63], [-10.56, 1.95, 14.88], [-8.64, 9.27, 15.53], [-8.64, 4.24, 15.78], [-10.56, 10.54, 16.63], [-10.56, 6.0, 16.9], [-8.64, 7.75, 17.55], [-10.56, 2.14, 18.58], [-8.64, 0.39, 19.23], [-8.64, 4.93, 19.5], [-10.56, 9.85, 20.35], [-10.56, 3.66, 20.6], [-8.64, 7.56, 21.25], [-8.64, 1.37, 21.5], [-10.56, 6.29, 22.35], [-10.56, 10.83, 22.62], [-8.64, 9.08, 23.27], [-10.21, 3.4, 24.07], [-8.35, 4.59, 25.19], [-8.51, 0.43, 25.33], [-10.44, 6.46, 26.5], [-9.96, 2.24, 26.26], [-9.7, 8.84, 26.42], [-8.5, 3.44, 29.21], [-10.98, 1.15, 29.16], [-1.12, 5.53, 28.88], [-10.07, 8.86, 29.16], [-1.84, 3.49, 40.96], [-0.5, 2.22, 38.53], [-1.86, 3.47, 35.97], [-0.47, 2.18, 33.42], [-1.78, 3.67, 31.17], [-10.28, 2.74, 40.96], [-8.95, 1.48, 38.53], [-10.31, 2.72, 35.97], [-8.94, 1.47, 33.34], [-10.31, 2.8, 30.88], [-7.21, 1.99, 40.96], [-5.88, 0.73, 38.53], [-7.24, 1.97, 35.97], [-5.94, 0.66, 33.41], [-7.22, 1.96, 30.81], [-2.6, 6.48, 40.96], [-1.27, 5.22, 38.53], [-2.63, 6.46, 35.97], [-1.23, 5.26, 33.57], [-2.65, 6.42, 31.1], [-11.05, 5.73, 40.96], [-9.71, 4.47, 38.53], [-11.08, 5.71, 35.97], [-9.71, 4.41, 33.44], [-10.96, 5.76, 31.1], [-7.98, 4.98, 40.96], [-6.64, 3.72, 38.53], [-8.01, 4.96, 35.97], [-6.57, 3.68, 33.34], [-7.94, 5.01, 31.04], [-4.91, 4.24, 40.96], [-3.57, 2.97, 38.53], [-4.94, 4.22, 35.97], [-3.59, 2.95, 33.46], [-4.6, 4.33, 29.87], [-3.37, 9.47, 40.96], [-2.04, 8.21, 38.53], [-3.4, 9.45, 35.97], [-2.08, 8.24, 33.44], [-3.47, 9.4, 30.84], [-0.3, 8.72, 40.96], [-10.48, 7.46, 38.53], [-0.33, 8.7, 35.97], [-10.5, 7.5, 33.44], [-0.38, 8.66, 30.9], [-8.75, 7.98, 40.96], [-7.41, 6.71, 38.53], [-8.77, 7.96, 35.97], [-7.5, 6.67, 33.56], [-8.69, 7.86, 30.98], [-5.67, 7.23, 40.96], [-4.34, 5.96, 38.53], [-5.7, 7.21, 35.97], [-4.33, 5.87, 33.5], [-5.76, 7.08, 31.21], [-1.07, 0.5, 40.96], [-11.25, 10.45, 38.53], [-1.1, 0.48, 35.97], [-11.29, 10.47, 33.34], [-1.22, 0.6, 30.84], [-9.51, 10.97, 40.96], [-8.18, 9.7, 38.53], [-9.54, 10.95, 35.97], [-8.18, 9.69, 33.36], [-9.63, 10.91, 30.79], [-6.44, 10.22, 40.96], [-5.11, 8.96, 38.53], [-6.47, 10.2, 35.97], [-5.11, 8.96, 33.41], [-6.5, 10.12, 30.84], [-4.14, 1.24, 40.96], [-2.8, 11.2, 38.53], [-4.17, 1.22, 35.97], [-2.83, 11.19, 33.35], [-4.31, 1.29, 31.0]], "largest_force_eV_per_A": 0.031}, "notes_on_the_results": {"warnings": ["The joined cell has rearranged, moving an atom of S in Sb₂S₃ by 3.3 Å, and another search could end elsewhere.", "The crystals have begun to react or mix, and the values include that. These atoms have lost at least half of their shortest bonds to their own crystal, and are bonded to the other: 7 S of Sb₂S₃ (from Sb to Hf) and 3 Sb of Sb₂S₃ (from S to Hf)."]}, "run_times": ["structure search with the learned potential PET-MAD and D3 (195 atoms): 672 s on 16 vCPUs (AMD EPYC).", "r²SCAN+rVV10 potentials and edges of a bulk crystal in our DFT code (20 atoms): 6 s on 16 vCPUs (AMD EPYC).", "HSE06 band edges of a bulk crystal in our DFT code (20 atoms): 18 s on 16 vCPUs (AMD EPYC).", "r²SCAN+rVV10 relaxation of a slab in our DFT code, 4 runs (75 to 195 atoms): 59 to 3,836 s each on 16 vCPUs (AMD EPYC, Intel Xeon).", "r²SCAN+rVV10 single point of a slab in our DFT code (195 atoms): 548 s on 60 vCPUs (AMD EPYC).", "r²SCAN+rVV10 single point of a slab in our DFT code, 2 runs (75 to 120 atoms): 186 to 373 s each on 16 vCPUs (AMD EPYC)."]}